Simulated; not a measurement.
{"series": "Wet etching by water, helped by F⁻, with 3 further water molecules: Si(NH₂)₃ bound to SiH₃ through a bridge", "what_changes": "the bridge", "about": "These values are gathered from the members' own records, and the series may have further members that aren't given here. A pair of members is compared in the methods that have both. The methods disagree on it if two put it in opposite orders, each by more than any stated margin, and it's otherwise too close to tell if one is within that margin. Signs are counted likewise. A percentage is null where the mean size is within the margin. Agreement between methods doesn't show that they're right.", "quantities": [{"quantity": "the free-energy barrier at 25 °C, in kJ/mol, as the largest rise from the separate reactants, their complex or an intermediate", "methods_and_checks": ["Each cluster is a free molecule, whose name gives the bond that breaks after a dash, or as atoms 1 and 2 of its SMILES, and one step's rate isn't a film's etch rate. The functionals' values are def2-TZVPD single points by PySCF 2.15.1, in SMD water unless another continuum is named, on B3LYP-D4's structures, which a learned potential proposed, and with B3LYP-D4's vibrations. Any CCSD(T) is Psi4 1.11's DLPNO, with MP2's correction to the basis limit and ωB97M-V's solvation. The separate reactants are the cluster alone, and the etchant with its waters, each at 1 mol/L but for water, which is pure. Every method's barrier is along the path whose top is the lowest found by ωB97M-V, though it may start from a minimum beside that path, and every method's highest free energy is on that same path, which needn't be the lowest by the other methods. These calculations missed their check against measurements. ωB97M-V's barriers are 13 kJ/mol (17%) off on average for molecules in water, and order 49 of 53 clearly different pairs rightly, but its differences are about as far off as the measured ones are large. Against films' etch rates it's 27 kJ/mol (30%) off for Si, Ge and their compounds, and 44 (54%) too low for metals' oxides. It orders only 24 of 35 clear pairs of films rightly, and wrongly makes nitride faster than silica in dilute HF, and Ge slower than Si in H₂O₂.", "Water's own path also runs in such a bath, so a barrier above water's doesn't mean that this etchant slows the step."], "members": [{"member": "Si(NH₂)₃–NHSiH₃", "note": "Associative.", "ωB97M-V": 106.4, "PBE0-D3(BJ)": 92.9, "r²SCAN-D4": 85.1, "LC-ωPBE-D3(BJ)": 101.1, "ωB97M-V in C-PCM": 107.9}, {"member": "Si(NH₂)₃–N(SiH₃)₂", "note": "Associative.", "ωB97M-V": 110.7, "PBE0-D3(BJ)": 100.6, "r²SCAN-D4": 90.0, "LC-ωPBE-D3(BJ)": 106.1, "ωB97M-V in C-PCM": 116.1}], "agreement": {"margin": 4.0, "all methods": {"on_each_member's_sign": {"agree": 2, "disagree": 0}, "on_each_pair's_order": {"agree": 1, "disagree": 0}}, "PBE0-D3(BJ) against ωB97M-V": {"on_each_member's_sign": {"agree": 2, "disagree": 0}, "on_each_pair's_order": {"agree": 1, "disagree": 0}, "mean_difference": -11.8, "mean_absolute_difference_as_percent_of_the_mean_size": 10.9, "mean_absolute_difference_in_changes_between_members_as_percent_of_their_mean_size": 79.1}, "r²SCAN-D4 against ωB97M-V": {"on_each_member's_sign": {"agree": 2, "disagree": 0}, "on_each_pair's_order": {"agree": 1, "disagree": 0}, "mean_difference": -21.0, "mean_absolute_difference_as_percent_of_the_mean_size": 19.3, "mean_absolute_difference_in_changes_between_members_as_percent_of_their_mean_size": 14.0}, "LC-ωPBE-D3(BJ) against ωB97M-V": {"on_each_member's_sign": {"agree": 2, "disagree": 0}, "on_each_pair's_order": {"agree": 1, "disagree": 0}, "mean_difference": -4.95, "mean_absolute_difference_as_percent_of_the_mean_size": 4.6, "mean_absolute_difference_in_changes_between_members_as_percent_of_their_mean_size": 16.3}, "ωB97M-V in C-PCM against ωB97M-V": {"on_each_member's_sign": {"agree": 2, "disagree": 0}, "on_each_pair's_order": {"agree": 1, "disagree": 0}, "mean_difference": 3.45, "mean_absolute_difference_as_percent_of_the_mean_size": 3.2, "mean_absolute_difference_in_changes_between_members_as_percent_of_their_mean_size": 90.7}}}, {"quantity": "the path's highest free energy above the separate reactants at 25 °C, in kJ/mol", "methods_and_checks": ["Each cluster is a free molecule, whose name gives the bond that breaks after a dash, or as atoms 1 and 2 of its SMILES, and one step's rate isn't a film's etch rate. The functionals' values are def2-TZVPD single points by PySCF 2.15.1, in SMD water unless another continuum is named, on B3LYP-D4's structures, which a learned potential proposed, and with B3LYP-D4's vibrations. Any CCSD(T) is Psi4 1.11's DLPNO, with MP2's correction to the basis limit and ωB97M-V's solvation. The separate reactants are the cluster alone, and the etchant with its waters, each at 1 mol/L but for water, which is pure. Every method's barrier is along the path whose top is the lowest found by ωB97M-V, though it may start from a minimum beside that path, and every method's highest free energy is on that same path, which needn't be the lowest by the other methods. These calculations missed their check against measurements. ωB97M-V's barriers are 13 kJ/mol (17%) off on average for molecules in water, and order 49 of 53 clearly different pairs rightly, but its differences are about as far off as the measured ones are large. Against films' etch rates it's 27 kJ/mol (30%) off for Si, Ge and their compounds, and 44 (54%) too low for metals' oxides. It orders only 24 of 35 clear pairs of films rightly, and wrongly makes nitride faster than silica in dilute HF, and Ge slower than Si in H₂O₂.", "Water's own path also runs in such a bath, so a barrier above water's doesn't mean that this etchant slows the step."], "members": [{"member": "Si(NH₂)₃–NHSiH₃", "ωB97M-V": 106.4, "PBE0-D3(BJ)": 92.9, "r²SCAN-D4": 85.1, "LC-ωPBE-D3(BJ)": 101.1, "ωB97M-V in C-PCM": 107.9}, {"member": "Si(NH₂)₃–N(SiH₃)₂", "ωB97M-V": 110.7, "PBE0-D3(BJ)": 100.6, "r²SCAN-D4": 90.0, "LC-ωPBE-D3(BJ)": 106.1, "ωB97M-V in C-PCM": 116.1}], "agreement": {"margin": 4.0, "all methods": {"on_each_member's_sign": {"agree": 2, "disagree": 0}, "on_each_pair's_order": {"agree": 1, "disagree": 0}}, "PBE0-D3(BJ) against ωB97M-V": {"on_each_member's_sign": {"agree": 2, "disagree": 0}, "on_each_pair's_order": {"agree": 1, "disagree": 0}, "mean_difference": -11.8, "mean_absolute_difference_as_percent_of_the_mean_size": 10.9, "mean_absolute_difference_in_changes_between_members_as_percent_of_their_mean_size": 79.1}, "r²SCAN-D4 against ωB97M-V": {"on_each_member's_sign": {"agree": 2, "disagree": 0}, "on_each_pair's_order": {"agree": 1, "disagree": 0}, "mean_difference": -21.0, "mean_absolute_difference_as_percent_of_the_mean_size": 19.3, "mean_absolute_difference_in_changes_between_members_as_percent_of_their_mean_size": 14.0}, "LC-ωPBE-D3(BJ) against ωB97M-V": {"on_each_member's_sign": {"agree": 2, "disagree": 0}, "on_each_pair's_order": {"agree": 1, "disagree": 0}, "mean_difference": -4.95, "mean_absolute_difference_as_percent_of_the_mean_size": 4.6, "mean_absolute_difference_in_changes_between_members_as_percent_of_their_mean_size": 16.3}, "ωB97M-V in C-PCM against ωB97M-V": {"on_each_member's_sign": {"agree": 2, "disagree": 0}, "on_each_pair's_order": {"agree": 1, "disagree": 0}, "mean_difference": 3.45, "mean_absolute_difference_as_percent_of_the_mean_size": 3.2, "mean_absolute_difference_in_changes_between_members_as_percent_of_their_mean_size": 90.7}}}]}